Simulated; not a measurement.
{"property": "segregation of a dopant, solute or vacancy to a planar fault", "host": "RhAl", "host_structure": "B2", "fault": "antiphase boundary on (1 1 0), with a shift of 1/2[1 -1 1]", "guest": "Si on a site of Al", "series": ["Guests on sites of Al at the antiphase boundary on (1 1 0), with a shift of 1/2[1 -1 1] in B2 RhAl"], "definition": "A segregation energy is that of the cell with the guest at a site, less that with it at the reference, 11.6 Å from the fault's middle. A negative one means that the fault binds the guest. As the clean fault relaxed, its two sides moved 0.8 Å sideways from the ideal structure's.", "method": "r²SCAN, with plane waves and PAW, in a fixed periodic cell of 132 sites, in which the faults lie 23 Å apart and the guest 8.4 Å from its images. The learned potential PET-MAD, which knows no charge, relaxed 15 starts, with the guest or its neighbours pushed off each site. r²SCAN relaxed every atom, from each ideal site, keeping each start's symmetry. The plane waves faded out smoothly about a cutoff of 450 eV, with Gaussian smearing of 0.2 eV, and energies are taken to zero width. It was relaxed on 3×3×1 k-points, and its energy is on 9×8×2. The DFT code's search for lower electronic states ran on each final structure, on the coarser mesh, and included magnetic ones. PBEsol and RPBE repeated the main sites as single points on r²SCAN's structures, at 360 and 360 eV. The structures were scaled by 0.998 for PBEsol and 1.014 for RPBE, which brings the pure host to that functional's own volume. There is no spin–orbit coupling, and no vibration or temperature. Neighbours are listed out to 3.15 Å, or to 1.22 times the nearest one's distance if that is more.", "known_errors": "These segregation energies haven't been checked against measurements. Wider or longer cells, or denser k-meshes, moved the energies of ten substitutional solutes in nonmagnetic elemental metals by 0.005 eV (5%) on average, and at most by 0.02. Larger cells weren't tried in compounds. A search with three times the starts and no symmetry changed one of 13 cases drawn at random, none of them an interstitial, by over 0.01 eV. That was Ni in TiN, by 0.06, which can leave its site in several directions. A metal's expansion is an estimate, corrected by the finer mesh's stress and a guessed stiffness, and can differ by 0.05 Å from its relaxed structure's.", "segregation_energy_on_the_site_nearest_the_fault's_middle_eV": {"r2SCAN": -0.703, "PBEsol": -0.653, "RPBE": -0.625}, "agreement": "The methods agree on the sign. They span 0.078, or 12% of their mean size.", "sites": [{"height_ang": 1.07, "segregation_energy_eV": {"r2SCAN": -0.703, "PBEsol": -0.653, "RPBE": -0.625}, "r2SCAN": {"without_the_guest": {"neighbours_ang": "1 Rh at 2.560, 2 Rh at 2.568, 2 Rh at 2.594, 2 Rh at 2.648, 2 Al at 2.847, 1 Al at 2.946, 2 Al at 2.979, 1 Al at 3.026", "bader_charge_e": 2.0}, "neighbours_ang": "1 Rh at 2.484, 2 Rh at 2.504, 2 Rh at 2.539, 2 Rh at 2.627, 2 Al at 2.849, 1 Al at 2.981, 2 Al at 3.002, 1 Al at 3.067", "move_off_the_site_ang": 0.02, "bader_charge_e": 0.56, "segregation_on_the_coarser_mesh_eV": -0.708}}, {"height_ang": 3.18, "segregation_energy_eV": {"r2SCAN": -0.45, "PBEsol": -0.421, "RPBE": -0.395}, "r2SCAN": {"without_the_guest": {"neighbours_ang": "2 Rh at 2.518, 4 Rh at 2.580, 2 Rh at 2.621, 1 Al at 2.946, 2 Al at 2.979, 1 Al at 2.987, 1 Al at 3.003, 1 Al at 3.026", "bader_charge_e": 2.14}, "neighbours_ang": "2 Rh at 2.442, 4 Rh at 2.537, 2 Rh at 2.598, 1 Al at 2.964, 2 Al at 3.005, 1 Al at 3.028, 1 Al at 3.035, 1 Al at 3.045", "move_off_the_site_ang": 0.02, "bader_charge_e": 0.76, "segregation_on_the_coarser_mesh_eV": -0.45}}, {"height_ang": 5.31, "segregation_energy_eV": {"r2SCAN": -0.205}, "r2SCAN": {"without_the_guest": {"neighbours_ang": "2 Rh at 2.539, 4 Rh at 2.580, 2 Rh at 2.595, 3 Al at 2.979, 2 Al at 2.986, 1 Al at 3.003", "bader_charge_e": 2.15}, "neighbours_ang": "2 Rh at 2.476, 4 Rh at 2.537, 2 Rh at 2.554, 3 Al at 3.005, 1 Al at 3.010, 1 Al at 3.015, 1 Al at 3.024", "move_off_the_site_ang": 0.01, "bader_charge_e": 0.74, "segregation_on_the_coarser_mesh_eV": -0.215}}, {"height_ang": 9.53, "segregation_energy_eV": {"r2SCAN": -0.017}, "r2SCAN": {"without_the_guest": {"neighbours_ang": "2 Rh at 2.570, 6 Rh at 2.580, 5 Al at 2.979, 1 Al at 2.984", "bader_charge_e": 2.15}, "neighbours_ang": "2 Rh at 2.520, 6 Rh at 2.534, 6 Al at 3.004", "move_off_the_site_ang": 0.0, "bader_charge_e": 0.72, "segregation_on_the_coarser_mesh_eV": -0.02}}, {"height_ang": 11.64, "role": "the reference", "stands_at_eV": 0.0, "r2SCAN": {"without_the_guest": {"neighbours_ang": "8 Rh at 2.579, 6 Al at 2.979", "bader_charge_e": 2.15}, "neighbours_ang": "4 Rh at 2.528, 4 Rh at 2.534, 6 Al at 3.003", "move_off_the_site_ang": 0.0, "bader_charge_e": 0.71}}], "relaxation_volume_at_the_reference_from_the_cell's_pressure_r2SCAN_ang3": -1.2, "clean_fault_r2SCAN": {"energy_mJ_per_m2": 744, "expansion_along_the_normal_ang": 0.2, "volume_for_each_site_ang3": 13.33}, "perfect_crystal_r2SCAN": {"space_group": "Pm-3m (221)", "unstrained_cell_to_which_the_indices_refer": {"a_ang": 2.979, "b_ang": 2.979, "c_ang": 2.979, "alpha": 90.0, "beta": 90.0, "gamma": 90.0}, "bulk_modulus_at_fixed_shape_and_sites_GPa": 213}, "structures_r2SCAN": {"about": "The atoms are those nearest the guest, in Å from it, with z along the fault's normal.", "cell_ang": [[0.0, 8.425, 0.0], [-8.936, 0.0, 0.0], [-1.489, 0.828, 23.366]], "at_a_height_of_1.07_ang": ["Si 0.000 0.000 0.000", "Rh -0.001 1.082 -2.236", "Rh 1.447 -2.038 0.103", "Rh -1.454 -2.039 0.102", "Rh 1.454 2.077 0.108", "Rh -1.461 2.076 0.109", "Rh 1.468 -0.058 2.177", "Rh -1.469 -0.058 2.177", "Al 1.493 -0.987 -2.214", "Al -1.501 -0.987 -2.214", "Al -0.002 2.061 2.154", "Al 3.002 -0.002 0.008", "Al -3.003 -0.001 0.007", "Al -0.002 -2.180 2.158", "Rh -0.001 -3.110 -2.282", "Rh 2.982 1.104 -2.290", "Rh -2.985 1.104 -2.290", "Al 1.488 3.222 -2.199", "Al -1.495 3.222 -2.199", "Al 2.977 2.046 2.127", "Al -2.980 2.046 2.127", "Al -0.001 4.209 0.013", "Al 2.976 -2.162 2.125", "Al -2.980 -2.162 2.125", "Al -0.001 -0.070 4.257", "Rh -0.004 -0.931 -4.382", "Al 1.484 1.172 -4.310", "Al -1.489 1.172 -4.310"], "at_the_reference": ["Si 0.000 0.000 0.000", "Rh -1.463 0.000 2.062", "Rh 1.463 0.000 -2.062", "Rh 1.463 0.000 2.062", "Rh -1.463 0.000 -2.062", "Rh 1.463 -2.069 0.000", "Rh 1.463 2.069 0.000", "Rh -1.463 -2.069 0.000", "Rh -1.463 2.069 0.000", "Al 0.000 -2.123 -2.123", "Al 0.000 2.123 2.123", "Al 3.003 0.000 0.000", "Al -3.003 0.000 0.000", "Al 0.000 -2.125 2.123", "Al 0.000 2.125 -2.123", "Al 2.979 -2.104 -2.105", "Al 2.979 2.104 2.105", "Al -2.979 -2.104 -2.105", "Al -2.979 2.104 2.105", "Al 2.979 -2.106 2.105", "Al 2.979 2.106 -2.105", "Al -2.979 -2.106 2.105", "Al -2.979 2.106 -2.105", "Al 0.000 4.213 0.000", "Al 0.000 -0.002 4.215", "Al 0.000 0.002 -4.215"]}, "run_times": ["r²SCAN relaxation of the perfect crystal, in the DFT code (2 atoms): 13 s on 8 vCPUs (AMD EPYC).", "a search of a boundary's structures on the learned potential PET-MAD (22 atoms): 45 s on 16 vCPUs (AMD EPYC).", "r²SCAN relaxation of a fault, with single points of it and of the perfect crystal, in the DFT code (22 atoms): 514 s on 16 vCPUs (AMD EPYC).", "a search of a guest's sites and forms on the learned potential PET-MAD (132 atoms): 41 s on 16 vCPUs (AMD EPYC).", "r²SCAN runs of the wide cell without a guest, in the DFT code, 2 runs (132 atoms): 247 to 329 s each on 16 vCPUs (AMD EPYC, Intel Xeon).", "r²SCAN relaxation and single point of a guest at one site, in the DFT code, 5 runs (132 atoms): 927 to 2,195 s each on 16 vCPUs (AMD EPYC, Intel Xeon, Intel Xeon 6975P-C).", "PBEsol search for the perfect crystal's volume, in the DFT code (2 atoms): 5 s on 8 vCPUs (AMD EPYC).", "PBEsol single points on r²SCAN's structures, in the DFT code, 3 runs (132 atoms): 516 to 900 s each on 16 vCPUs (AMD EPYC, Intel Xeon 6975P-C, Intel Xeon Platinum 8488C).", "RPBE search for the perfect crystal's volume, in the DFT code (2 atoms): 7 s on 8 vCPUs (AMD EPYC).", "RPBE single points on r²SCAN's structures, in the DFT code, 3 runs (132 atoms): 372 to 2,821 s each on 16 vCPUs (AMD EPYC, Intel Xeon)."]}